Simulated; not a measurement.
{"title": "Nb dissolved in ordered TiTaN₂", "series": ["Guests in ordered TiTaN₂, between the sites", "Guests in ordered TiTaN₂, on the Ta site", "Guests in ordered TiTaN₂, on the Ti site", "Nb in conducting nitrides, between the sites", "Nb in conducting nitrides, on a metal's site"], "method": "Plane-wave PAW DFT in our DFT code, in a neutral periodic cell of the ideal crystal, of fixed size, at 0 K, with no zero-point energy or spin–orbit coupling. The learned potential PET-OMat-S 1.0 proposed starting structures, and gives none of the values. r²SCAN relaxed them with quicker settings: a 2×2×2 k-mesh, a smearing of 0.2 eV, coarser grids, larger cores for a host's late metals, and plane waves that fade out around 390 eV. r²SCAN's energies are single points at those structures, on a 6×6×6 mesh (interpolated from a coarser one) with that cutoff at 510 eV and a search for lower electronic and magnetic states, and are extrapolated from a smearing of 0.1 eV to none. PBEsol, RPBE and optB86b-vdW gave single points on the coarse mesh, with spin only where r²SCAN has moments and with those structures stretched to each one's own lattice, and take r²SCAN's correction for the mesh. Tantalum has 13 valence electrons.", "definitions": "A solution energy is that of putting one guest atom in the crystal, and is positive where that costs energy. The guest comes from body-centred cubic Nb. A removed host atom joins its own pure element (hexagonal close-packed Ti; body-centred cubic Ta; N₂ gas), so energies for different sites aren't for one equilibrium. A relaxation volume is by how much the defect would swell the crystal at a fixed shape (which the bulk modulus also assumes), from the cell's pressure. The strain energy is roughly what that swelling would take off the solution energy, and hasn't been taken off.", "known_errors": "These solution energies haven't been checked against measurements. In tests, a final mesh 1.6 times as dense moved 9 solution energies by 0.03 eV on average (0.9% of their size, and 0.06 eV at most). Cells of twice the size moved 15 solution energies by 0.05 eV on average (1.4% of their size, and 0.19 eV at most). VASP in our DFT code's place moved 9 solution energies by 0.01 eV on average (0.3% of their size, and 0.03 eV at most).", "host": {"name": "ordered TiTaN₂", "structure": "rock salt with its two metals in the γ-LiFeO₂ order, as a model of the random alloy", "space_group": "I4_1/amd (141)", "r²SCAN lattice constants, Å": [4.319, 4.319, 8.647], "r²SCAN bulk modulus, GPa": 322, "supercell": "128 sites, at least 12.22 Å from their images", "formation energy, eV per atom": {"r²SCAN": -1.5, "PBEsol": -1.53, "RPBE": -1.12, "optB86b-vdW": -1.53}, "r²SCAN mean Bader charges, e": {"Ti": 1.74, "Ta": 2.06, "N": -1.9}}, "sites": {"on the Ti site": {"solution energy, eV": {"against pure Ti": {"r²SCAN": 1.61, "PBEsol": 1.95, "RPBE": 1.67, "optB86b-vdW": 1.86}}, "agreement": "r²SCAN, PBEsol, RPBE and optB86b-vdW put it from 1.61 to 1.95 eV, a spread of 21% of r²SCAN's value.", "in r²SCAN": {"guest's nearest atoms' distances, Å": {"N": [2.22, 2.22, 2.22, 2.22, 2.24, 2.27], "Ta": [2.86]}, "guest's Bader charge, e": 1.58, "guest's Bader volume, Å³": 11.3, "guest's moment, μB": 0.0, "relaxation volume, Å³": 4.1, "those distances in the perfect crystal, Å": {"N": [2.14, 2.14, 2.16, 2.16, 2.16, 2.16]}, "guest's distance from the site, Å": 0.13, "largest move of a host atom, Å": 0.21, "strain energy of the fixed cell, eV": 0.01, "atoms around the guest (x y z from it, Å)": "N 0.02 0.16 2.21; N 0.03 0.17 -2.21; N -2.21 0.22 -0.04; N 2.21 0.20 -0.06; N 0.03 -2.24 0.06; N 0.02 2.27 0.01; Ta 0.02 -1.96 -2.08; Ta -2.10 -1.98 0.02; Ta 2.16 -1.98 0.04; Ti 0.04 -2.03 2.13; Ta -2.15 0.05 2.10; Ti -2.16 0.09 -2.12; Ta 2.19 0.06 2.12; Ti 2.23 0.11 -2.18; Ta 0.03 2.30 -2.20; Ta -2.18 2.39 0.07; Ti 0.02 2.39 2.19; Ta 2.21 2.37 0.07"}}, "on the Ta site": {"solution energy, eV": {"against pure Ta": {"r²SCAN": -0.3, "PBEsol": 0.15, "RPBE": -0.1, "optB86b-vdW": 0.02}}, "agreement": "r²SCAN, PBEsol, RPBE and optB86b-vdW put it from -0.30 to 0.15 eV, a spread of 150% of r²SCAN's value, and differ on its sign.", "in r²SCAN": {"guest's nearest atoms' distances, Å": {"N": [2.21, 2.21, 2.22, 2.23, 2.23, 2.24]}, "guest's Bader charge, e": 1.62, "guest's Bader volume, Å³": 11.4, "guest's moment, μB": 0.0, "relaxation volume, Å³": 1.7, "those distances in the perfect crystal, Å": {"N": [2.16, 2.16, 2.16, 2.16, 2.19, 2.19]}, "guest's distance from the site, Å": 0.03, "largest move of a host atom, Å": 0.12, "strain energy of the fixed cell, eV": 0.0, "atoms around the guest (x y z from it, Å)": "N 2.20 0.08 0.02; N -2.21 0.03 0.04; N -0.02 2.22 -0.01; N 0.00 -2.23 -0.04; N 0.01 0.02 2.23; N -0.01 0.07 -2.24; Ta -0.01 -2.07 2.10; Ti -0.01 -2.07 -2.11; Ti 2.12 -2.06 0.00; Ti -2.12 -2.07 -0.02; Ta 2.12 -0.02 -2.13; Ta -2.13 0.00 -2.13; Ti 2.16 0.02 2.11; Ta -0.01 2.13 2.15; Ti -2.15 0.06 2.14; Ti -2.16 2.13 -0.02; Ti 2.13 2.20 -0.04; Ti 0.00 2.21 -2.11"}}, "added, as an interstitial": {"solution energy, eV": {"r²SCAN": 7.95, "PBEsol": 8.6, "RPBE": 7.92, "optB86b-vdW": 8.24}, "agreement": "r²SCAN, PBEsol, RPBE and optB86b-vdW put it from 7.92 to 8.60 eV, a spread of 9% of r²SCAN's value.", "in r²SCAN": {"form": "The guest is on a site of Ti, 0.25 Å from its centre. Empty or shared site: Ti (2.8 Å from the guest). An atom of Ti (3.0 Å from the guest) lies off the sites, 1.95 Å from an atom of N. An atom of Ti (3.0 Å from the guest) lies off the sites, 1.95 Å from an atom of N.", "guest's nearest atoms' distances, Å": {"N": [2.19, 2.21, 2.23, 2.25, 2.29, 2.32], "Ta": [2.79, 2.81]}, "guest's Bader charge, e": 1.51, "guest's Bader volume, Å³": 11.7, "guest's moment, μB": 0.0, "relaxation volume, Å³": 24.9, "atoms around the guest (x y z from it, Å)": "N -0.10 0.48 -2.13; N 0.13 -2.15 0.49; N -2.21 0.17 0.25; N 2.23 0.21 0.24; N 0.05 0.21 2.28; N 0.01 2.31 0.19; Ta 1.99 0.00 -1.95; Ta -1.97 -2.00 0.02; Ta -2.34 0.38 -1.87; Ti 0.63 -2.65 -1.32; Ti -0.66 -1.37 -2.63; Ta 2.37 -1.89 0.37; Ti 0.10 2.44 -1.93; Ta -0.05 -1.91 2.50; Ti -2.15 0.20 2.34; Ta -2.17 2.35 0.19; Ta 2.20 2.34 0.14; Ti 2.24 0.15 2.40; Ta 0.02 2.33 2.38", "strain energy of the fixed cell, eV": 0.48}}}, "run_times": ["r²SCAN relaxation of the perfect supercell, in our DFT code (128 atoms): 82 s on 16 vCPUs (AMD EPYC).", "r²SCAN single points at the full cutoff, on the fine mesh with a search for lower electronic states, and on the coarse mesh, in our DFT code (128 atoms): 733 s on 32 vCPUs (AMD EPYC).", "single points in PBEsol, RPBE, optB86b-vdW, in our DFT code (128 atoms): 118 s on 8 vCPUs (AMD EPYC).", "relaxations of a reference crystal or molecule in each functional, in our DFT code, 10 runs (1 to 8 atoms): 5 to 110 s each on 8 vCPUs (AMD EPYC).", "a search for single sites' forms with the learned potential PET-OMat-S 1.0, which only proposes structures, 2 runs (128 atoms): 88 to 136 s each on 4 vCPUs (AMD EPYC).", "r²SCAN relaxations of one site, in our DFT code, 2 runs (128 atoms): 355 to 405 s each on 8 vCPUs (AMD EPYC 9755, Intel Xeon 6975P-C).", "r²SCAN single points at the full cutoff, on the fine mesh with a search for lower electronic states, and on the coarse mesh, in our DFT code, 7 runs (128 to 129 atoms): 42 to 58 s each on one H100.", "single points in PBEsol, RPBE, optB86b-vdW, in our DFT code, 3 runs (128 to 129 atoms): 11 to 41 s each on one H100.", "a search for forms and paths with the learned potential PET-OMat-S 1.0, which only proposes structures (129 atoms): 1,428 s on 8 vCPUs (Intel Xeon).", "a stretch of the search for the lowest path, which is many r²SCAN relaxations and elastic bands, in our DFT code (129 atoms): 649 s on one H100."]}